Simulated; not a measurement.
{"formula": "Ag3TaF8", "space_group": "C2/c", "property": "orbital make-up of the electronic states", "method": {"name": "r²SCAN, with Löwdin's projections of the states", "program": "our DFT code", "known_error": "In our tests on 61 crystals, our DFT code and VASP agreed within 0.05 eV on a centre and 1 point on a share nine times in ten, but another choice of orbitals often changes a share by 10 to 60% of itself, and typically moves a centre by 0.1 eV, or by 0.3 for an early metal's d and 0.7 for a metal's p."}, "notes": ["Our DFT code projects the states on free atoms' orbitals, made orthogonal by Löwdin's method, and our own script averages over energy, so counts and shares are approximate.", "A shell's centre is the mean energy of the middle 80% of its filled states, over all its element's atoms, and its marks are the means around their 10% and 90% points. Its count includes its share of the bonds, so a formally empty shell has one too.", "What a shell has below the lowest energy that is counted, as in the 2s bands of N, O and F, is left out, so its count can be short.", "Energies are from the valence-band top, and states are counted down to −12 eV. A shell may have gaps between its marks, so its centre is a mean and needn't be a level. Weight in a distant band can pull a mark far out, and the centre too.", "The shares of the highest filled and the lowest empty state are means over any states that are degenerate with them. Those within 0.3 eV can differ, since a flatter band nearby can outweigh that state.", "These states are calculated without spin–orbit coupling, which would split Ta 5d.", "The remaining notes are on the crystal's structure and ground state.", "r²SCAN puts Cu's and Ag's filled d levels too high, so such a compound's gap is typically 1 to 2 eV too narrow, and can close."], "caution": "Some of these results are doubtful; see the notes after them.", "values": {"filled_shells": {"Ag 4d": {"electrons_per_atom": 9.9, "centre_eV": -0.73, "lower_mark_eV": -2.3, "upper_mark_eV": -0.2}, "Ta 5d": {"electrons_per_atom": 2.0, "centre_eV": -5.91, "lower_mark_eV": -6.3, "upper_mark_eV": -3.6}, "F 2p": {"electrons_per_atom": 5.6, "centre_eV": -4.15, "lower_mark_eV": -6.1, "upper_mark_eV": -2.3}}, "shares_within_0.3_eV_of_the_valence_band_top_percent": {"Ag 4d": 82, "F 2p": 17, "the rest": 1}, "shares_within_0.3_eV_of_the_conduction_band_bottom_percent": {"F 2p": 5, "Ag 4d": 2, "Ta 5d": 2, "the rest": 91}, "shares_of_the_highest_filled_state_percent": {"Ag 4d": 78, "F 2p": 22, "the rest": 1}, "shares_of_the_lowest_empty_state_percent": {"F 2p": 3, "Ag 4d": 2, "Ta 5d": 1, "the rest": 94}}, "structure": {"cell": {"a": 11.876, "b": 5.303, "c": 11.787, "beta": 117.79}, "sites": [["Ag", "4c", 0.25, 0.25, 0], ["Ag", "8f", 0.1394, 0.2176, 0.5912], ["Ta", "4e", 0, 0.3478, 0.25], ["F", "8f", 0.0501, 0.4404, 0.9104], ["F", "8f", 0.0659, 0.1473, 0.1534], ["F", "8f", 0.1501, 0.1544, 0.384], ["F", "8f", 0.1532, 0.4434, 0.7778]], "relaxed_in": "r²SCAN", "starting_structure": "a guess, made by putting other elements into another crystal's structure, and relaxing or resizing it with learned potentials"}, "ground_state": {"method": "r²SCAN", "program": "our DFT code", "energy_above_hull_meV_per_atom": 0, "magnetic_order": "none"}, "notes_on_the_results": {"notes": ["The rest of the states lies in shells that aren't named, such as most elements' outer s, or in no orbital, as between the atoms. At the conduction-band bottom it is so large that the named shells are a poor description. Most metals' empty p shells aren't projected on, so their neighbours' counts and shares take in part of that weight."]}, "run_times": {"this_property": ["Our DFT code, r²SCAN single point with density of states (24 atoms, 6×6×6 k-mesh, 12×12×12 k-mesh for the density of states): 1.8 min on 16 vCPUs (AMD EPYC)."]}}